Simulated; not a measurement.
{"material": "Fm-3m Rh(110) on P6₃mc MgTe(11-20)", "family": "metals on semiconductors and insulators", "design": {"substrate": "MgTe", "film": "Rh", "fit": 1}, "method": "One abrupt interface between two stoichiometric slabs in vacuum, at 0 K, with the film strained to the substrate. Indices are on the axes of each space group's standard setting. Each crystal was relaxed beforehand in r²SCAN+rVV10 in VASP. The learned potential PET-MAD ranked its faces and endings, and with D3 chose the arrangement, and but for magnetic metals and some other magnets set the film's thinning and inner displacements and each slab's far face, which DFT holds as they are. r²SCAN+rVV10 in our DFT code (PAW, 480 eV, dipole correction) relaxed up to 6 Å on each side of the interface, and the same atoms of each slab alone, for up to three pairs of endings. The values are those of the pair with the highest work of separation less the cost of its two cuts, which is the potential's less what the bare slabs gain in DFT. Band edges are those of the unstrained bulk crystals in HSE06, plus any spin–orbit shift from r²SCAN in VASP, lined up by the atoms' potentials in each slab's middle, and followed to the interface along any field there.", "check_against_measurements": {"summary": "The barriers were compared with published measurements on 249 pairs, whatever face was measured and with a pair's two barriers related by its measured gap, and were 0.45 eV off for electrons and 0.53 for holes (root mean square), with the largest misses on wide gaps. Their differences between two substrates under one metal beat predicting none, though for electrons only narrowly without the gaps of over 5 eV, but those between two metals on one substrate didn't: they were 0.44 eV off against 0.38, though 70% of those measured at 0.2 eV or more had the right sign. The works were compared with those of 62 pairs, mostly from liquid drops on ceramics or glass and then raised by 28% (the median by which the solid metals' calculated surface energies exceed their liquids' measured surface tensions), and were 0.76 J/m² too high on average, most of all on nitrides, SiC and diamond, and their differences were worse than predicting none (1.04 against 0.54 J/m²). The dipole is unchecked. Where two metals' barriers were calculated to differ by 0.65 eV or more, the measured difference was typically a third of that, so a ranking of metals is the calculation's, and may not hold in real contacts. The 25 electron barriers that were calculated at 0.6 eV or less, with 1.5 eV or more for holes, were 0.5 eV too low on average. About a fifth of the library was added after this comparison: most of its magnets, ordered alloys and semimetals, every crystal of over 24 atoms, and those with Pr, Nd or a noble gas. Eleven electron barriers with those metals, seven of them Cr's, were then 0.77 eV off, or 0.43 without Cr on BN, which was 2.2 eV too low. Three more were stopped unfinished.", "properties": {"electron barrier": {"bar": "missed, with an error in a change of substrate of 0.63 eV, against a bar of 0.40 and 1.31 for predicting no change", "least_change_taken_as_resolved": "0.65 eV"}, "hole barrier": {"bar": "missed, with an error in a change of substrate of 0.80 eV, against a bar of 0.40 and 1.71 for predicting no change", "least_change_taken_as_resolved": "0.8 eV"}}, "failed": {"a barrier's change between two metals on one substrate": "an error of 0.44 eV, against a bar of 0.40 and 0.38 for predicting no change", "work of separation": "an error in a change of 1.04 J/m², against a bar of 0.45 and 0.54 for predicting no change"}}, "known_limit": "Against measurements of liquid metals on crystals with a gap, this method's works of separation did worse than predicting no change. They are those of ideal, clean faces, and can be many times the measured ones, above all on diamond, SiC and nitrides.", "warnings": ["Nothing tests how far the two crystals would react in time, or whether this interface could be grown. Other faces, endings or oxygen contents can give very different values."], "substrate": {"formula": "MgTe", "space_group": "P6_3mc", "lattice_lengths_A": [4.554, 4.554, 7.436], "face": "(11-20)", "cells_in_the_ending": 1, "outer_planes_before_relaxing": "Mg₂Te₂, Mg₂Te₂ at 2.3 Å", "on_the_relaxed_bare_face": "each element's outermost atom lies at a depth of 0.0 Å for Te and 0.7 Å for Mg", "hse06_gap_eV": 3.11, "r2scan_rvv10_gap_without_spin_orbit_coupling_eV": 3.15, "spin_orbit_coupling_included": true, "bare_ionisation_energy_eV": 6.21, "bare_electron_affinity_eV": 3.1}, "film": {"formula": "Rh", "space_group": "Fm-3m", "lattice_lengths_A": [3.795, 3.795, 3.795], "face": "(110)", "cells_in_the_ending": 1, "outer_planes_before_relaxing": "Rh, Rh at 1.3 Å, Rh at 2.7 Å", "note": "The lattice lengths are the unstrained crystal's, and the bare levels the strained film's.", "bare_work_function_eV": 4.64}, "fit": "6 cells of Rh(110) on 1 of MgTe(11-20), with [001] along [0001], in 58.7 Å² and 86 atoms; the film is strained by −2.0% and −2.0% in the plane and +1.7% along its normal", "values": {"electron_barrier_eV": 1.33, "hole_barrier_eV": 1.79, "work_of_separation_J_per_m2": 2.19, "shortest_distance_across_A": 2.64, "interface_dipole_eV": 0.22}, "standard_errors": {}, "definitions": {"electron_barrier_eV": "The substrate's conduction edge less the Fermi level.", "hole_barrier_eV": "The Fermi level less the substrate's valence edge.", "work_of_separation_J_per_m2": "The energy to part the interface into two relaxed slabs, with the film still strained.", "shortest_distance_across_A": "The shortest distance between an atom of the substrate and one of the film.", "interface_dipole_eV": "How far joining raises the film's levels against the substrate's, from where a common vacuum level puts them."}, "search": ["the learned potential PET-MAD, with D3's dispersion, relaxed 32 placings, and has a work of separation of 2.05 J/m² for this one", "MgTe ends, before relaxing and in one cell of its face, in Mg₂Te₂, Mg₂Te₂ at 2.3 Å"], "other_endings": [], "bonding": "shortest distance across 2.64 Å (Rh–Mg, the film's atom first); contacts within 1.17 times their covalent radii and 0.7 Å of both atoms' shortest: Rh–Mg 17.0 per nm² at 2.64–2.81 Å, Rh–Te 17.0 per nm² at 2.66–2.91 Å", "structure": {"cell_A": [[7.436, 0.0, 0.0], [0.0, 7.888, 0.0], [0.0, 0.0, 43.2]], "symbols": "Mg Mg Te Te Mg Mg Te Te Mg Mg Te Te Mg Mg Te Te Mg Mg Te Te Mg Mg Te Te Mg Mg Te Te Mg Mg Te Te Rh Rh Rh Rh Rh Rh Rh Rh Rh Rh Rh Rh Rh Rh Rh Rh Rh Rh Rh Rh Rh Rh Rh Rh Rh Rh Rh Rh Rh Rh Rh Rh Rh Rh Rh Rh Rh Rh Rh Rh Rh Rh Rh Rh Rh Rh Rh Rh Rh Rh Rh Rh Rh Rh", "substrate_atoms": 32, "positions_from_the_learned_potential_A": [[7.11, 0.87, 8.06], [3.4, 7.03, 8.06], [4.57, 1.47, 7.33], [0.86, 6.43, 7.34], [0.06, 5.28, 9.72], [3.77, 2.61, 9.72], [4.67, 5.27, 9.79], [0.95, 2.62, 9.79], [0.02, 1.31, 12.07], [3.74, 6.57, 12.07], [4.66, 1.31, 12.07], [0.95, 6.57, 12.07], [0.02, 5.26, 14.34], [3.74, 2.63, 14.34], [4.66, 5.26, 14.34], [0.95, 2.63, 14.34], [0.02, 1.31, 16.62], [3.74, 6.57, 16.62], [4.66, 1.31, 16.62], [0.95, 6.57, 16.62], [7.43, 5.23, 18.85], [3.72, 2.66, 18.85], [4.66, 5.27, 18.92], [0.94, 2.62, 18.91], [7.43, 1.26, 21.13], [3.71, 6.65, 21.14], [4.67, 1.35, 21.12], [0.95, 6.54, 21.12], [0.7, 5.57, 23.7], [4.41, 2.36, 23.69], [4.44, 5.43, 23.6], [0.72, 2.48, 23.6], [6.29, 3.95, 35.87], [0.71, 5.27, 34.62], [6.29, 6.59, 33.25], [0.71, 5.27, 31.87], [6.28, 3.96, 30.56], [0.71, 5.26, 29.2], [6.28, 3.96, 27.79], [0.71, 5.28, 26.46], [6.3, 3.95, 24.92], [2.57, 3.95, 35.87], [4.43, 5.27, 34.62], [2.57, 6.59, 33.25], [4.42, 5.27, 31.87], [2.57, 3.96, 30.56], [4.43, 5.27, 29.21], [2.57, 3.95, 27.79], [4.42, 5.25, 26.53], [2.58, 3.96, 24.93], [6.29, 6.58, 35.87], [0.71, 0.01, 34.62], [6.29, 1.33, 33.25], [0.71, 0.01, 31.87], [6.28, 6.59, 30.56], [0.71, 0.02, 29.2], [6.29, 6.58, 27.85], [0.71, 7.85, 26.49], [6.22, 6.61, 25.18], [2.57, 6.58, 35.87], [4.43, 0.01, 34.62], [2.57, 1.33, 33.25], [4.42, 0.01, 31.87], [2.57, 6.59, 30.56], [4.43, 0.01, 29.2], [2.56, 6.58, 27.85], [4.43, 0.06, 26.49], [2.63, 6.62, 25.18], [6.29, 1.32, 35.87], [0.71, 2.64, 34.62], [6.29, 3.96, 33.25], [0.71, 2.64, 31.87], [6.28, 1.33, 30.56], [0.71, 2.65, 29.21], [6.27, 1.33, 27.85], [0.71, 2.66, 26.53], [6.35, 1.29, 25.17], [2.57, 1.32, 35.87], [4.43, 2.64, 34.62], [2.57, 3.96, 33.25], [4.42, 2.64, 31.87], [2.57, 1.33, 30.56], [4.43, 2.65, 29.2], [2.58, 1.33, 27.85], [4.43, 2.63, 26.46], [2.51, 1.29, 25.18]], "relaxed_positions_A": [[7.11, 0.87, 8.06], [3.4, 7.03, 8.06], [4.57, 1.47, 7.33], [0.86, 6.43, 7.34], [0.06, 5.28, 9.72], [3.77, 2.61, 9.72], [4.67, 5.27, 9.79], [0.95, 2.62, 9.79], [0.02, 1.31, 12.07], [3.74, 6.57, 12.07], [4.66, 1.31, 12.07], [0.95, 6.57, 12.07], [0.02, 5.26, 14.34], [3.74, 2.63, 14.34], [4.66, 5.26, 14.34], [0.95, 2.63, 14.34], [0.02, 1.31, 16.62], [3.74, 6.57, 16.62], [4.66, 1.31, 16.62], [0.95, 6.57, 16.62], [7.44, 5.22, 18.86], [3.72, 2.68, 18.86], [4.66, 5.29, 18.91], [0.95, 2.61, 18.91], [7.44, 1.23, 21.15], [3.73, 6.67, 21.15], [4.67, 1.37, 21.1], [0.96, 6.53, 21.1], [0.69, 5.56, 23.69], [4.41, 2.35, 23.69], [4.43, 5.45, 23.65], [0.71, 2.46, 23.65], [6.29, 3.95, 35.9], [0.71, 5.27, 34.66], [6.29, 6.58, 33.29], [0.71, 5.27, 31.9], [6.28, 3.95, 30.59], [0.71, 5.26, 29.23], [6.28, 3.96, 27.84], [0.71, 5.28, 26.49], [6.29, 3.95, 25.02], [2.57, 3.95, 35.9], [4.43, 5.27, 34.66], [2.57, 6.58, 33.29], [4.43, 5.27, 31.9], [2.57, 3.95, 30.59], [4.43, 5.27, 29.22], [2.57, 3.95, 27.84], [4.42, 5.25, 26.55], [2.57, 3.96, 25.02], [6.29, 6.58, 35.9], [0.71, 0.01, 34.66], [6.29, 1.33, 33.29], [0.71, 0.01, 31.9], [6.28, 6.58, 30.59], [0.71, 0.01, 29.22], [6.29, 6.58, 27.88], [0.71, 7.86, 26.51], [6.24, 6.63, 25.2], [2.57, 6.58, 35.9], [4.43, 0.01, 34.66], [2.57, 1.33, 33.29], [4.43, 0.01, 31.9], [2.57, 6.58, 30.59], [4.43, 0.01, 29.22], [2.56, 6.58, 27.88], [4.42, 0.05, 26.51], [2.61, 6.63, 25.2], [6.29, 1.32, 35.9], [0.71, 2.64, 34.66], [6.29, 3.95, 33.29], [0.71, 2.64, 31.9], [6.28, 1.33, 30.59], [0.71, 2.64, 29.22], [6.28, 1.33, 27.88], [0.71, 2.66, 26.55], [6.32, 1.28, 25.2], [2.57, 1.32, 35.9], [4.43, 2.64, 34.66], [2.57, 3.95, 33.29], [4.43, 2.64, 31.9], [2.57, 1.33, 30.59], [4.43, 2.64, 29.23], [2.57, 1.33, 27.88], [4.43, 2.63, 26.49], [2.53, 1.28, 25.2]], "largest_force_eV_per_A": 0.035}, "run_times": ["structure search with the learned potential PET-MAD and D3 (86 atoms): 220 s on 16 vCPUs (AMD EPYC).", "r²SCAN+rVV10 potentials and edges of a bulk crystal in our DFT code (4 atoms): 13 s on 16 vCPUs (AMD EPYC).", "HSE06 band edges of a bulk crystal in our DFT code (4 atoms): 11 s on 16 vCPUs (AMD EPYC).", "r²SCAN+rVV10 relaxation of a slab in our DFT code, 3 runs (32 to 86 atoms): 16 to 176 s each on 16 vCPUs (AMD EPYC, Intel Xeon).", "r²SCAN+rVV10 single point of a slab in our DFT code, 3 runs (32 to 86 atoms): 24 to 159 s each on 16 vCPUs (AMD EPYC, Intel Xeon)."]}